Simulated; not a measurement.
{"property": "ideal tensile strength", "host": "SiC", "host_structure": "zinc-blende", "load": "tension along [1 0 0]", "hydrostatic_pressure_GPa": -2, "series": ["The ideal strength of zinc-blende SiC in tension along [1 0 0], by pressure"], "definition": "The crystal is stretched along [1 0 0], which is z, with its atoms and the other five stresses relaxed. The x axis is along [0 1 0]. The pressure, which is negative in tension, is applied first and kept. Strains are from that state, and stresses are beyond it. The ideal strength is the first peak of the true stress against the engineering strain, along a path that keeps the cell's periodicity and the symmetry that the load leaves. It is an upper bound for a crystal with no defects, and real ones usually fail far below it.", "method": "r²SCAN, PBEsol and RPBE each relaxed the crystal and followed its own path, in VASP 6.6.1 (a patched build), in a cell of 2 atoms with 13,824 k-points and Gaussian smearing of 0.1 eV. All values are from plane waves to 600 eV and the PAW datasets Si and C_GW_new. Stresses were corrected for the basis's Pulay stress. An optimiser of ours relaxed whatever the load's symmetry leaves free, until what was left should change the stress by about 1% or 0.02 GPa, though a point, even the peak, can be some 6% high where the crystal is about to give way. The highest point was then nudged, within that symmetry, and relaxed again more tightly. A fall of under 2% or 0.03 GPa isn't counted as a peak. The peak is the highest calculated point, so its strain can be off by half a step, and its stress can be about 2% low. HSE06 is a single point at r²SCAN's peak, on 343 k-points. Its stress is the slope of its energy along that path, with r²SCAN's change to the finer mesh added, so it only estimates its own peak. The runs had no spin, and at the highest stress a start from parallel moments found no lower state. r²SCAN's path was tested near its highest stress, and further back if it was unstable there. The test took the phonons by finite displacements (Phonopy), at the 16 wavevectors of a supercell of 32 atoms with 108 k-points, and long waves in every direction from the elastic constants under that stress. It misses instabilities at other wavevectors, and any that has healed by that strain. Wavevectors are in the conventional cell's reciprocal vectors. Gaps are those on the k-mesh. There is no spin–orbit coupling, zero-point motion or temperature.", "known_errors": "Values of this sort haven't been checked against measurements. In a sample of cases, a finer k-mesh with less smearing moved most peaks by under 1%, but several metals' by up to 7%. Where a curve pauses, the mesh can also decide whether that pause counts as the first peak, and so change the value severalfold. Single points in a second code, our DFT code, on the same structures gave most peak stresses within 2%, and all over 1 GPa within 6%. Where PBEsol's peak was estimated in the same way as HSE06's, as a test, it missed that functional's own by 1% at the median, but by over 10% in a few cases.", "peak_stress_GPa": {"r2SCAN": 94.8, "PBEsol": 89.1, "RPBE": 82.7, "HSE06": 103.1}, "agreement": "The methods span 20.4 GPa, or 22% of their mean size.", "strain_at_the_peak_percent": {"r2SCAN": 35.0, "PBEsol": 32.5, "RPBE": 32.5}, "how_the_path_ends": {"r2SCAN, PBEsol and RPBE": "The stress passes through a smooth peak."}, "earlier_instability": "In r²SCAN no tested phonon or long wave is clearly unstable at a strain of 30.0%, where the stress is 97% of its highest.", "unstrained_crystal": {"space_group": "F-43m (216)", "conventional_cell_to_which_the_indices_refer": {"r2SCAN": {"a_ang": 4.368}, "PBEsol": {"a_ang": 4.373}, "RPBE": {"a_ang": 4.413}}, "structure_r2SCAN": {"cell_ang": [[2.184, 2.184, 0.0], [0.0, 2.184, 2.184], [2.184, 0.0, 2.184]], "atoms_ang": ["Si 0.000 0.000 0.000", "C 1.092 1.092 1.092"]}}, "path_r2SCAN": {"columns": ["strain_percent", "stress_GPa", "enthalpy_meV_per_atom", "volume_change_percent", "strain_along_x_percent", "strain_along_y_percent", "the_Si–C_bond_that_stretches_most_ang", "gap_eV"], "rows": ["0.0 | 0.0 | 0.0 | 0.0 | 0.0 | 0.0 | 1.891 | 1.73", "1.0 | 3.52 | 1.1 | 0.5 | -0.2 | -0.2 | 1.895 | 1.66", "2.5 | 8.95 | 7.1 | 1.4 | -0.5 | -0.5 | 1.9 | 1.57", "5.0 | 18.3 | 28.8 | 2.9 | -1.0 | -1.0 | 1.911 | 1.43", "7.5 | 27.9 | 65.4 | 4.6 | -1.4 | -1.4 | 1.923 | 1.28", "10.0 | 37.4 | 116.7 | 6.4 | -1.7 | -1.7 | 1.936 | 1.14", "12.5 | 46.7 | 182.6 | 8.3 | -1.9 | -1.9 | 1.951 | 1.0", "15.0 | 55.5 | 262.5 | 10.5 | -2.0 | -2.0 | 1.967 | 0.87", "17.5 | 63.9 | 355.7 | 12.6 | -2.1 | -2.1 | 1.983 | 0.73", "20.0 | 71.5 | 461.2 | 15.0 | -2.1 | -2.1 | 2.001 | 0.61", "22.5 | 78.2 | 578.0 | 17.6 | -2.0 | -2.0 | 2.02 | 0.49", "25.0 | 84.0 | 704.9 | 20.4 | -1.8 | -1.8 | 2.04 | 0.38", "27.5 | 88.6 | 840.5 | 23.6 | -1.5 | -1.5 | 2.062 | 0.28", "30.0 | 92.2 | 983.5 | 26.8 | -1.2 | -1.2 | 2.084 | 0.18", "32.5 | 94.3 | 1132.1 | 30.1 | -0.9 | -0.9 | 2.106 | 0.0", "35.0 | 94.8 | 1283.5 | 32.9 | -0.8 | -0.8 | 2.126 | 0.0", "37.5 | 93.5 | 1434.7 | 35.8 | -0.6 | -0.6 | 2.147 | 0.0", "40.0 | 90.9 | 1582.8 | 38.2 | -0.7 | -0.7 | 2.166 | 0.0"]}, "tests_of_stability_r2SCAN": {"columns": ["strain_percent", "lowest_phonon", "stiffness_of_the_softest_long_wave_GPa"], "rows": ["30.0 | 5.13 THz at q = (0, 1, 0) | 22.6"]}, "path_PBEsol_strain_percent_and_stress_GPa": "0.0 0.0; 1.0 3.21; 2.5 8.19; 5.0 16.9; 7.5 25.8; 10.0 34.8; 12.5 43.6; 15.0 52.1; 17.5 60.1; 20.0 67.5; 22.5 74.1; 25.0 79.8; 27.5 84.5; 30.0 87.7; 32.5 89.1; 35.0 88.7; 37.5 86.9", "path_RPBE_strain_percent_and_stress_GPa": "0.0 0.01; 1.0 3.19; 2.5 8.1; 5.0 16.6; 7.5 25.2; 10.0 33.8; 12.5 42.1; 15.0 50.0; 17.5 57.5; 20.0 64.2; 22.5 70.1; 25.0 75.0; 27.5 78.8; 30.0 81.5; 32.5 82.7; 35.0 82.2; 37.5 80.5", "at_the_highest_stress_r2SCAN": {"space_group": "I-4m2 (119)", "stresses_xx_yy_zz_yz_xz_xy_GPa_tension_positive": [-0.01, -0.01, 94.8, 0.0, 0.0, 0.0], "bonds_in_the_cell_with_their_lengths_unstrained_and_here_ang": ["4 Si–C: 1.89 to 2.13"], "structure": {"cell_ang": [[2.167, 2.167, 0.0], [0.0, 2.167, 2.948], [2.167, 0.0, 2.948]], "atoms_ang": ["Si 0.000 0.000 0.000", "C 1.083 1.083 1.474"]}}, "gaps_there_on_HSE06's_mesh_eV": {"HSE06": 0.17, "r2SCAN": 0.0}, "run_times": ["r²SCAN relaxation of the crystal, in VASP, 2 runs (2 atoms): 43 to 84 s each on 16 vCPUs (AMD EPYC, Intel Xeon).", "r²SCAN relaxations along the path, in VASP (2 atoms): 519 s on 16 vCPUs (Intel Xeon).", "r²SCAN single point at the peak, and a trial of moments, in VASP (2 atoms): 125 s on 16 vCPUs (Intel Xeon).", "HSE06 single point at the peak, in VASP (2 atoms): 97 s on 32 vCPUs (AMD EPYC).", "r²SCAN single point at the peak, in VASP (2 atoms): 10 s on 16 vCPUs (Intel Xeon).", "r²SCAN phonons and stiffness of the unstrained crystal, in VASP (32 atoms): 985 s on 32 vCPUs (AMD EPYC).", "r²SCAN phonons and stiffness of the strained crystal, in VASP (32 atoms): 1,178 s on 32 vCPUs (AMD EPYC).", "PBEsol relaxation of the crystal, in VASP (2 atoms): 22 s on 16 vCPUs (AMD EPYC).", "PBEsol relaxations along the path, in VASP (2 atoms): 309 s on 16 vCPUs (AMD EPYC).", "RPBE relaxation of the crystal, in VASP (2 atoms): 14 s on 16 vCPUs (AMD EPYC).", "RPBE relaxations along the path, in VASP (2 atoms): 237 s on 16 vCPUs (AMD EPYC)."]}